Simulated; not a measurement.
{"formula": "SrSnV2O8", "space_group": "C2/c", "property": "band gap", "method": {"name": "HSE06, without phonons or spin–orbit coupling, but for the values that name the coupling", "program": "dft"}, "notes": ["HSE06's band edges were sought on its k-mesh, at points where the ground state's bands lie at or near their edges, and where its own levels pointed to a narrower gap. So a place that symmetry doesn't fix is usually taken from those bands, and is only rough.", "The change that spin–orbit coupling makes to the gap is from HSE06 made self-consistent with it.", "Coordinates of k are in the reciprocal axes of the conventional cell."], "structure": {"cell": {"a": 16.718, "b": 5.669, "c": 8.583, "beta": 118.91}, "sites": [["Sr", "4e", 0, 0.6724, 0.25], ["Sn", "4c", 0.25, 0.25, 0], ["V", "8f", 0.1404, 0.2327, 0.2611], ["O", "8f", 0.0396, 0.2804, 0.087], ["O", "8f", 0.1375, 0.0408, 0.8557], ["O", "8f", 0.1589, 0.4722, 0.4033], ["O", "8f", 0.2254, 0.2254, 0.2083]], "relaxed_in": "r²SCAN", "starting_structure": "a guess, made by putting other elements into another crystal's structure, and relaxing or resizing it with learned potentials"}, "values": {"band_gap_eV": 4.86, "gap_type": "indirect", "valence_top_at": "zone-boundary point k = (1, 0, 0)", "conduction_bottom_at": "near k = (0.88, 0.37, 0.04)", "least_direct_gap_eV": 5.09, "least_direct_gap_at": "near k = (1, 0.13, 0)", "band_gap_with_spin_orbit_eV": 4.86, "least_direct_gap_with_spin_orbit_eV": 5.09}, "ground_state": {"method": "r²SCAN", "program": "dft", "energy_above_hull_meV_per_atom": 0, "band_gap_eV": 3.68, "band_gap_with_spin_orbit_eV": 3.68, "magnetic_order": "none"}, "notes_on_the_results": {"on_the_method": {"known_error": "In our tests on 35 oxides of early transition metals to which it gave over 4 eV, HSE06's gap was always wider than the measured one, mostly an edge of absorption, by 1.0 eV on average."}}, "run_times": {"this_property": ["HSE06 single point with band energies, 2 runs (24 atoms): 31 s (16 k-points, bands at 5 k-points) and 37 s (10 k-points, bands at 3 k-points) on 16 vCPUs (AMD EPYC).", "HSE06+SOC single point with band energies (24 atoms, 10 k-points, bands at 3 k-points): 97 s on 32 vCPUs (AMD EPYC).", "Together these used 70 vCPU-minutes."]}}